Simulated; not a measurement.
{"formula": "RaCl2·H2O", "space_group": "Pnma", "property": "Bader charges", "method": {"name": "r²SCAN, with Bader's analysis of the density", "program": "our DFT code", "known_error": "In our tests on over 100 crystals, our DFT code's and VASP's mean charges of an element differed by 0.01 e in the median, and by about 0.3 e at most, in perchlorates, where our DFT code's match a calculation with all the electrons."}, "notes": ["A Bader charge is not an oxidation state: in a salt it's usually smaller, and in an alloy it also counts how the atoms share the space.", "Our own script averages the atoms' charges, and gives any maximum of the density on a bond between two like atoms of a non-metal or metalloid to those atoms.", "The values leave out spin–orbit coupling.", "The remaining notes are on the crystal's structure and ground state.", "Nearly all the compounds of Ra from which the hull is built are copies of like elements' compounds, so a missing competing phase is likelier than usual.", "The gap in r²SCAN is typically 20 to 30% too narrow, by our tests."], "values": {"mean_charges_e": {"Ra": 1.68, "O": -1.24, "H": 0.61, "Cl": -0.82}, "mean_basin_volumes_Å3": {"Ra": 29.6, "O": 17.6, "H": 2.6, "Cl": 34.1}}, "structure": {"cell": {"a": 11.114, "b": 4.681, "c": 9.32}, "sites": [["Ra", "4c", 0.1926, 0.25, 0.1011], ["O", "4c", 0.1497, 0.25, 0.587], ["H", "4c", 0.0761, 0.25, 0.6445], ["H", "4c", 0.1196, 0.25, 0.4896], ["Cl", "4c", 0.3797, 0.25, 0.8282], ["Cl", "4c", 0.3946, 0.25, 0.3762]], "relaxed_in": "r²SCAN", "starting_structure": "a guess, made by putting other elements into another crystal's structure, with its cell estimated from like compounds, by learned potentials and a fit to DFT's volumes"}, "ground_state": {"method": "r²SCAN", "program": "our DFT code", "energy_above_hull_meV_per_atom": 4, "magnetic_order": "none"}, "run_times": {"this_property": ["Our DFT code, r²SCAN single point with Bader charges (24 atoms, 84 k-points): 24 s on 16 vCPUs (Intel Xeon)."]}}